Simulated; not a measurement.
{"title": "Diffusion of Be through TiSi, as an interstitial", "series": ["Be in silicides, between the sites", "Guests in TiSi, between the sites"], "method": "Plane-wave PAW DFT in our DFT code, in a neutral periodic cell of the ideal crystal, of fixed size, at 0 K, with no zero-point energy or spin–orbit coupling. The learned potential PET-MAD-S 1.6 proposed starting structures, and gives none of the values. r²SCAN relaxed them with quicker settings: a 2×2×2 k-mesh, a smearing of 0.2 eV, coarser grids, larger cores for a host's late metals, and plane waves that fade out around 390 eV. r²SCAN's energies are single points at those structures, on a 6×6×5 mesh (interpolated from a coarser one) with that cutoff at 390 eV and a search for lower electronic and magnetic states, and are extrapolated from a smearing of 0.1 eV to none. PBEsol, RPBE and optB86b-vdW gave single points on the coarse mesh, with spin only where r²SCAN has moments and with those structures stretched to each one's own lattice, and take r²SCAN's correction for the mesh.", "search": "The potential found 12 forms and tried 53 paths between them. r²SCAN then made 18 relaxations, screened the saddles that could matter by single points, and made 11 climbing-image elastic bands, from bent starts. No saddle's vibrations were calculated. The search lets the guest push out a host atom that stays near, but adds no other defect to the ideal crystal. This is diffusion through the perfect lattice, while in a real film grain boundaries are often much faster.", "definitions": "The migration barrier is the highest saddle of the lowest path found on which the guest can travel without end, over the defect's lowest form. The highest saddle over the guest's own element is the solution energy plus the barrier. The guest comes from hexagonal close-packed Be. A relaxation volume is by how much the defect would swell the crystal at a fixed shape (which the bulk modulus also assumes), and directions are on the conventional cell's three axes.", "known_errors": "Interstitials' barriers in compounds haven't been checked against measurements. In tests, a final mesh 1.6 times as dense moved 9 barriers by 0.01 eV on average (0.4% of their size, and 0.03 eV at most), and 21 vacancies' formation energies by 0.03 eV on average (1.4% of their size, and 0.13 eV at most). Cells of twice the size moved 14 barriers by 0.09 eV on average (3.0% of their size, and 0.39 eV at most), and 12 vacancies' formation energies by 0.07 eV on average (2.3% of their size, and 0.29 eV at most). VASP in our DFT code's place moved 7 barriers by 0.01 eV on average (0.3% of their size, and 0.02 eV at most), and 4 vacancies' formation energies by 0.01 eV on average (0.3% of their size, and 0.02 eV at most). The search can miss a lower path or form. Of 53 routes that a test searched again, twice as hard and with other potentials, 4 ended with a saddle or a resting form over 0.1 eV lower, and 2 with one that much higher, by up to 23% of the barrier. ", "host": {"name": "TiSi", "structure": "FeB type", "space_group": "Pnma (62)", "r²SCAN lattice constants, Å": [6.507, 3.631, 4.99], "r²SCAN bulk modulus, GPa": 155, "supercell": "96 sites, at least 11.91 Å from their images", "formation energy, eV per atom": {"r²SCAN": -0.81, "PBEsol": -0.85, "RPBE": -0.74, "optB86b-vdW": -0.77}, "r²SCAN mean Bader charges, e": {"Ti": 1.26, "Si": -1.26}, "r²SCAN chemical potentials, in eV from the pure elements'": {"Ti-rich": {"Ti": 0.0, "Si": -1.61}, "Si-rich": {"Ti": -1.61, "Si": 0.0}}}, "values": {"migration barrier, eV": {"r²SCAN": 2.19, "PBEsol": 2.22, "RPBE": 2.06, "optB86b-vdW": 2.1}, "solution energy, eV": {"r²SCAN": 2.04, "PBEsol": 1.9, "RPBE": 1.9, "optB86b-vdW": 1.91}, "highest saddle over the guest's own element, eV": {"r²SCAN": 4.23, "PBEsol": 4.13, "RPBE": 3.96, "optB86b-vdW": 4.01}, "directions": "That barrier is for travel along [0 1 0] or any equivalent.", "migration barrier in all three dimensions, eV": {"r²SCAN": 2.6, "PBEsol": 2.65, "RPBE": 2.46, "optB86b-vdW": 2.52}, "agreement": "r²SCAN, PBEsol, RPBE and optB86b-vdW put the migration barrier from 2.06 to 2.22 eV, a spread of 7% of r²SCAN's value."}, "rates": {"about": "Each is log₁₀ of a rate in s⁻¹, as ν exp(−E/kT) with that functional's energy. ν is 14 THz, the frequency in a sine-shaped well of the limiting hop's r²SCAN height, length and mass. That leaves out the entropy and the number of equivalent hops, which can add two or more decades, and an error of 0.1 eV is 0.75 decades at 400 °C.", "one interstitial's passages over the highest saddle": {"100 °C": {"r²SCAN": -16.4, "PBEsol": -16.9, "RPBE": -14.6, "optB86b-vdW": -15.2}, "400 °C": {"r²SCAN": -3.2, "PBEsol": -3.5, "RPBE": -2.3, "optB86b-vdW": -2.6}, "800 °C": {"r²SCAN": 2.9, "PBEsol": 2.7, "RPBE": 3.5, "optB86b-vdW": 3.3}}}, "the lowest form, in r²SCAN": {"form": "The guest lies off the sites, 2.02 Å from the nearest.", "guest's nearest atoms' distances, Å": {"Ti": [2.23, 2.23, 2.23, 2.25], "Si": [2.23, 2.26, 2.41, 2.41]}, "guest's Bader charge, e": 0.93, "guest's Bader volume, Å³": 3.9, "guest's moment, μB": 0.0, "relaxation volume, Å³": 7.8, "atoms around the guest (x y z from it, Å)": "Ti 0.32 2.02 -0.89; Ti 0.32 -2.02 -0.89; Ti -2.19 0.00 0.46; Si -1.14 0.00 -1.92; Ti 1.40 0.00 1.76; Si 2.07 0.00 -0.90; Si -0.55 -1.79 1.53; Si -0.55 1.79 1.53; Si -1.15 0.00 3.02; Si 2.71 -1.85 0.52; Si 2.71 1.85 0.52"}, "the highest saddle, in r²SCAN": {"on a hop in which": "the guest moves 2.52 Å", "guest's nearest atoms' distances, Å": {"Ti": [2.05, 2.05], "Si": [2.07, 2.07]}, "guest's Bader charge, e": 1.09, "guest's Bader volume, Å³": 3.9, "guest's moment, μB": 0.07, "relaxation volume, Å³": 12.6, "atoms around the guest (x y z from it, Å)": "Ti 1.45 -1.13 0.90; Ti -1.45 1.13 -0.90; Si -0.27 0.91 1.84; Si 0.27 -0.91 -1.84; Ti -2.08 -0.88 1.80; Ti 2.07 0.88 -1.81; Ti 1.14 2.65 0.62; Ti -1.14 -2.65 -0.62; Si 3.02 0.89 0.75; Si -3.02 -0.89 -0.75; Si -0.29 -2.74 1.80; Si 0.29 2.74 -1.80; Si 0.31 -0.93 3.28; Si -0.32 0.93 -3.29"}, "path": {"about": "Energies here are r²SCAN's with the quicker settings, over form A, which is the lowest with the final ones. These hops can be repeated without end, and each round advances the guest by 1.82 Å along [0 1 0] on average.", "forms": {"A": {"energy, eV": 0.0, "form": "The guest lies off the sites, 2.02 Å from the nearest."}}, "hops": [{"from": "A", "to": "A", "in which": "the guest moves 2.52 Å", "top, eV": 2.19}]}, "run_times": ["r²SCAN relaxation of the perfect supercell, in our DFT code (96 atoms): 67 s on 16 vCPUs (AMD EPYC).", "r²SCAN single points at the full cutoff, on the fine mesh with a search for lower electronic states, and on the coarse mesh, in our DFT code, 4 runs (96 to 97 atoms): 22 to 46 s each on one H100.", "single points in PBEsol, RPBE, optB86b-vdW, in our DFT code, 2 runs (96 to 97 atoms): 13 to 39 s each on one H100.", "relaxations of a reference crystal or molecule in each functional, in our DFT code, 8 runs (2 to 8 atoms): 5 to 53 s each on 8 vCPUs (AMD EPYC).", "a search for forms and paths with the learned potential PET-MAD-S 1.6, which only proposes structures (97 atoms): 929 s on 8 vCPUs (AMD EPYC).", "a stretch of the search for the lowest path, which is many r²SCAN relaxations and elastic bands, in our DFT code (97 atoms): 300 s on one H100."]}